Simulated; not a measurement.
{"formula": "Ra2InO3Cl", "space_group": "P4/nmm", "property": "band gap", "method": {"name": "HSE06, without phonons or spin–orbit coupling, but for the values that name the coupling", "program": "dft", "known_error": "In our tests on 31 oxides and halides of Zn, Cd, Ga, In, Ge, Sn or Sb, HSE06's gap was nearly always narrower than the measured one, by 0.55 eV on average."}, "notes": ["The change that spin–orbit coupling makes to the gap is from HSE06 made self-consistent with it.", "The remaining notes are on the crystal's structure and ground state.", "Nearly all the compounds of Ra from which the hull is built are copies of like elements' compounds, so a missing competing phase is likelier than usual."], "values": {"band_gap_eV": 2.96, "gap_type": "indirect", "valence_top_at": "M", "conduction_bottom_at": "Γ", "least_direct_gap_eV": 3.46, "least_direct_gap_at": "Γ", "band_gap_with_spin_orbit_eV": 2.97, "least_direct_gap_with_spin_orbit_eV": 3.29}, "structure": {"origin_choice": 2, "cell": {"a": 4.297, "c": 15.564}, "sites": [["Ra", "2c", 0.25, 0.25, 0.0949], ["Ra", "2c", 0.25, 0.25, 0.3513], ["In", "2c", 0.25, 0.25, 0.7878], ["O", "2c", 0.25, 0.25, 0.9221], ["O", "4f", 0.75, 0.25, 0.2351], ["Cl", "2c", 0.25, 0.25, 0.5749]], "relaxed_in": "r²SCAN", "starting_structure": "a guess, made by putting other elements into another crystal's structure, with its cell estimated from like compounds, by learned potentials and a fit to DFT's volumes"}, "ground_state": {"method": "r²SCAN", "program": "dft", "energy_above_hull_meV_per_atom": 0, "band_gap_eV": 2.26, "band_gap_with_spin_orbit_eV": 2.26, "magnetic_order": "none"}, "run_times": {"this_property": ["HSE06 single point with band energies (14 atoms, 36 k-points, bands at 4 k-points): 30 s on 32 vCPUs (Intel Xeon).", "HSE06 single point with band energies (14 atoms, 16 k-points, bands at 1 k-point): 10 s on 16 vCPUs (AMD EPYC).", "HSE06+SOC single point with band energies (14 atoms, 16 k-points, bands at 1 k-point): 6.3 min on 32 vCPUs (AMD EPYC).", "Together these used 3.7 vCPU-hours."]}}